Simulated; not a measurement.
{"formula": "Cs2NaGdI6", "space_group": "Fm-3m", "property": "Bader charges", "method": {"name": "r²SCAN+rVV10, with Bader's analysis of the density", "program": "our DFT code", "known_error": "In our tests on over 100 crystals, our DFT code's and VASP's mean charges of an element differed by 0.01 e in the median, and by about 0.3 e at most, in perchlorates, where our DFT code's match a calculation with all the electrons."}, "notes": ["A Bader charge is not an oxidation state: in a salt it's usually smaller, and in an alloy it also counts how the atoms share the space.", "Our own script averages the atoms' charges, and gives any maximum of the density on a bond between two like atoms of a non-metal or metalloid to those atoms.", "The values leave out spin–orbit coupling.", "The remaining notes are on the crystal's structure and ground state.", "The gap of a halide in r²SCAN+rVV10 is typically 25 to 35% too narrow, by our tests.", "With spin–orbit coupling a gap in r²SCAN+rVV10 is usually too narrow, so it needn't be nearer the real one than the gap without.", "r²SCAN+rVV10 can choose the wrong magnetic order, or give one to a crystal that really has none."], "caution": "The crystal's structure or ground state is in some doubt; see the notes after the results.", "structure": {"cell": {"a": 12.152}, "sites": [["Cs", "8c", 0.25, 0.25, 0.25], ["Na", "4a", 0, 0, 0], ["Gd", "4b", 0.5, 0.5, 0.5], ["I", "24e", 0.2517, 0, 0]], "relaxed_in": "r²SCAN+rVV10", "starting_structure": "a guess, made by putting other elements into another crystal's structure, and relaxing or resizing it with learned potentials"}, "values": {"mean_charges_e": {"Cs": 0.87, "Na": 0.86, "Gd": 1.87, "I": -0.74}, "mean_basin_volumes_Å3": {"Cs": 44.8, "Na": 9.3, "Gd": 17.8, "I": 54.9}}, "ground_state": {"method": "r²SCAN+rVV10", "program": "our DFT code", "energy_above_hull_meV_per_atom": 11, "magnetic_order": "ferromagnetic", "kind_of_order_is_decided_in_this_method": false}, "notes_on_the_results": {"notes": ["The remaining notes are on the crystal's structure and ground state.", "The magnetic order is undecided, since the lowest states are too close to rank with confidence. The spins lie 8.6 Å or more apart and hardly couple, so they would be paramagnetic at all but the lowest temperatures."]}, "run_times": {"this_property": ["Our DFT code, r²SCAN+rVV10 single point with Bader charges (10 atoms, 108 k-points, spin-polarised): 90 s on 4 vCPUs (Intel Xeon)."]}}